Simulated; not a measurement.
{"property": "how strain changes a point defect's energies", "host": "wurtzite BeO", "formula": "BeO", "defect": "F on a site of O", "symbol": "F_O", "method": "Plane-wave PAW DFT, in a supercell of 224 sites with one k-point away from Γ, Gaussian smearing of 0.01 eV and no symmetry, at 0 K and without vibrations, dispersion or spin–orbit coupling. Each charge starts from its own lowest site, structure and spin, which a search of many sites, rebonded shapes and random moves had found in r²SCAN and HSE06, without strain and with an older build. HSE06 relaxed the atoms to 0.005 eV/Å without strain, and to 0.01 at each strain of the series. DD-r²SCAN and r²SCAN each moved the atoms again, without strain. Each method has its own lattice and elastic constants, and its cutoff's middle is 510 eV in HSE06, 570 eV in DD-r²SCAN and 570 eV in r²SCAN. DD-r²SCAN is a dielectric-dependent global hybrid on r²SCAN, whose 33.8% of exact exchange is the inverse of r²SCAN's optical permittivity. G₀W₀ gives only the slope of the host's gap, on r²SCAN's orbitals and lattice and among 6×6×4 k-points. Each relaxed cell was searched for lower electronic states. A strained one starts from the unstrained structure and magnetic order, so another form may come lower under strain. Dipoles come from the stress less the perfect supercell's, averaged over the defect's own symmetry. Charged formation energies have Kumagai and Oba's correction, with r²SCAN's static permittivity and its slope in the strain. Their dipoles take the band edge's own slope, in place of the program's estimated offset.", "known_error": "Against measurements, and as a share of their mean size, HSE06 missed the volumes of 12 dopants in Si, Ge, GaAs and diamond by 20% on average, the pressure shifts of 16 levels in Si, Ge, GaAs and InP by 19%, and the traceless dipoles of 6 defects in Si and diamond by 26%, with every clear sign right. Most of those levels' shifts are largely the band's own. No other host was checked, and so no oxide or nitride.", "definitions": "Strain and stress are positive in tension. The conventional cell's a lies along x and its b in the plane of x and y, and tensors are listed as xx, yy, zz, yz, xz and xy. The elastic dipole is minus the formation energy's slope in the strain, with the atoms' chemical potentials fixed. The relaxation volume is that energy's slope in the pressure, where 1 Å³ is 6.24 meV/GPa. It's the crystal's change of volume at a fixed number of sites. An atom's listed neighbours are only its nearest, and may leave out bonds that are over about a tenth longer. A charged defect's values depend on where its electrons go, and have the Fermi level tied to the valence band's top unless they name the conduction band. Where a strain splits either edge, dipoles and slopes take its mean, while the series takes the highest valence state and the lowest conduction one. Under biaxial strain the crystal is a film on the named plane with a free face, and under uniaxial stress a bar along the named direction with free sides, both by linear elasticity. Slopes are for the printed orientation under each equivalent plane or direction. The series takes at each sign the one that lowers the energy most, as if the defect could turn. Each charge is oriented and turned by itself, so the difference of two charges' printed slopes needn't be a level's. The values hold only for the printed form and its copies under the host's symmetry. Any form on an unlike site or along an unlike bond (basal instead of along c, or the reverse) wasn't strained, though it can lie close in energy and have slopes of the other sign.", "notes": ["By the search it can also take the charge -3, at which it wasn't strained."], "host_crystal": {"space_group": "P6_3mc", "a_b_c_Å": {"HSE06": [2.684, 2.684, 4.357], "DD-r²SCAN": [2.669, 2.669, 4.333], "r²SCAN": [2.691, 2.691, 4.371]}, "volume_per_atom_Å3": {"HSE06": 6.8, "DD-r²SCAN": 6.68, "r²SCAN": 6.85}, "bulk_modulus_GPa": {"HSE06": 228, "DD-r²SCAN": 240, "r²SCAN": 225}, "elastic_constants_in_HSE06_GPa": {"C11": 464, "C12": 128, "C13": 91, "C33": 503, "C44": 150, "C66": 168}, "band_gap_eV": {"HSE06": 9.65, "DD-r²SCAN": 12.01, "r²SCAN": 8.56}, "gap_under_pressure_meV_per_GPa": {"HSE06": 50.0, "DD-r²SCAN": 50.8, "r²SCAN": 49.3, "G₀W₀": 54.0}, "dipole_to_add_per_unit_charge_for_the_conduction_band_in_HSE06_eV": [12.8, 12.8, 8.6, 0.0, 0.0, 0.0]}, "states": [{"charge": 1, "net_spin_μB": 0, "structure_in_HSE06": {"point_group_within_0.1_Å": "3m", "in_words": "One F has 4 Be at 1.80 to 1.89 Å, and lies on a site of O, which in the perfect crystal has 4 neighbours at a mean 1.64 Å.", "nearest_atoms_Å": ["F 0.00 0.00 0.00", "Be 0.00 -1.71 0.58", "Be -1.48 0.85 0.58", "Be 1.48 0.85 0.58", "Be 0.00 0.00 -1.89"]}, "Bader_charges_and_volumes_in_HSE06": "F -0.94 e and 10.9 Å³; the perfect host's Be +1.75 e and 1.4 Å³; the perfect host's O -1.75 e and 12.2 Å³", "elastic_dipole_eV": {"HSE06": [1.0, 1.0, 6.9, 0.0, 0.0, 0.0], "DD-r²SCAN": [0.8, 0.8, 6.8, 0.0, 0.0, 0.0], "r²SCAN": [0.8, 0.8, 7.0, 0.0, 0.0, 0.0]}, "relaxation_volume_Å3": {"HSE06": 2.1, "DD-r²SCAN": 1.9, "r²SCAN": 2.1}, "relaxation_volume_with_the_Fermi_level_at_the_conduction_band_Å3": {"HSE06": 10.1, "DD-r²SCAN": 10.0, "r²SCAN": 10.0}, "slopes_of_the_formation_energy": {"meV_per_%_of_biaxial_strain": {"(0 0 1)": {"HSE06": 5, "DD-r²SCAN": 8, "r²SCAN": 8}}, "meV_per_%_of_strain_under_uniaxial_stress": {"[1 0 0], [1 1 0], [0 1 0]": {"HSE06": 2, "DD-r²SCAN": 3, "r²SCAN": 3}}}}, {"charge": -1, "net_spin_μB": 0, "structure_in_HSE06": {"point_group_within_0.1_Å": "m", "in_words": "One F lies between the sites, with 1 Be at 1.48 Å and 2 Be at 1.77 Å. A site of O, which in the perfect crystal has 4 neighbours at a mean 1.64 Å, is empty, with 3 Be at 1.58 to 1.70 Å and 1 Be at 2.04 Å from its middle. The host's other largest moves are Be by 0.58 Å and Be by 0.40 Å.", "nearest_atoms_Å": ["F 0.00 0.25 -0.31", "Be 0.00 -0.18 -1.73", "Be -1.29 0.45 0.88", "Be 1.29 0.45 0.88", "Be 0.00 -1.80 1.01", "Be 0.00 -0.32 2.44"]}, "elastic_dipole_eV": {"HSE06": [8.7, 10.1, 19.7, -2.9, 0.0, 0.0], "DD-r²SCAN": [8.8, 10.7, 20.2, -3.2, 0.0, 0.0], "r²SCAN": [8.5, 10.1, 19.3, -3.0, 0.0, 0.0]}, "relaxation_volume_Å3": {"HSE06": 9.0, "DD-r²SCAN": 8.8, "r²SCAN": 9.0}, "relaxation_volume_with_the_Fermi_level_at_the_conduction_band_Å3": {"HSE06": 1.0, "DD-r²SCAN": 0.7, "r²SCAN": 1.1}, "slopes_of_the_formation_energy": {"meV_per_%_of_biaxial_strain": {"(0 0 1)": {"HSE06": -117, "DD-r²SCAN": -124, "r²SCAN": -120}}, "meV_per_%_of_strain_under_uniaxial_stress": {"[1 0 0]": {"HSE06": -35, "DD-r²SCAN": -35, "r²SCAN": -35}, "[1 1 0], [0 1 0]": {"HSE06": -48, "DD-r²SCAN": -52, "r²SCAN": -50}}}}], "levels": [{"transition": "(+1/-1)", "above_the_valence_band_eV": {"HSE06": 7.83, "DD-r²SCAN": 9.24, "r²SCAN": 7.06}, "growth_of_its_distance_from_the_valence_band_meV_per_GPa": {"HSE06": 22, "DD-r²SCAN": 22, "r²SCAN": 22}, "growth_of_its_distance_from_the_conduction_band_meV_per_GPa": {"HSE06": 28, "DD-r²SCAN": 29, "r²SCAN": 28}}], "agreement_of_the_methods": "Each of the defect's volumes and slopes has 3 methods. Of the 9 that aren't close to zero, they agree on every sign, and their range is a median 5% of the largest size. They agree on the order of the charges' volumes.", "series_in_HSE06": {"hydrostatic_pressure": {"volume_change_%": [-1.5, 0.0, 1.5], "pressure_GPa": [3.52, 0.0, -3.31], "band_gap_eV": [9.822, 9.65, 9.482], "charge_+1": {"change_in_formation_energy_meV": [44, 0, -46], "the_same_at_the_conduction_band_meV": [216, 0, -214], "mean_distance_from_F_to_its_4_nearest_Be_Å": [1.809, 1.822, 1.836]}, "charge_-1": {"change_in_formation_energy_meV": [192, 0, -192], "mean_distance_from_F_to_its_1_nearest_Be_Å": [1.479, 1.483, 1.486]}, "(+1/-1)_above_the_valence_band_eV": [7.899, 7.826, 7.753]}, "biaxial_strain_on_(0 0 1)": {"strain_%": [-2.0, -1.0, 0.0, 1.0, 2.0], "stress_GPa": [-12.24, -5.85, 0.0, 5.35, 10.21], "volume_change_per_unit_strain": 1.64, "band_gap_eV": [9.956, 9.838, 9.65, 9.426, 9.205], "rise_of_the_valence_top_beyond_its_mean_slope_meV": [127, 33, 0, -5, -15], "charge_+1": {"change_in_formation_energy_meV": [106, 25, 0, -2, -17], "the_same_at_the_conduction_band_meV": [412, 213, 0, -226, -462], "mean_distance_from_F_to_its_4_nearest_Be_Å": [1.796, 1.809, 1.822, 1.836, 1.851]}, "charge_-1": {"change_in_formation_energy_meV": [44, 69, 0, -126, -272], "mean_distance_from_F_to_its_1_nearest_Be_Å": [1.458, 1.47, 1.483, 1.496, 1.51]}, "(+1/-1)_above_the_valence_band_eV": [7.795, 7.847, 7.826, 7.764, 7.698]}, "uniaxial_stress_along_[1 0 0]_unless_another_is_named": {"strain_%": [-1.0, 0.0, 1.0], "stress_GPa": [-4.33, 0.0, 4.08], "volume_change_per_unit_strain": 0.62, "band_gap_eV": [9.714, 9.65, 9.565], "rise_of_the_valence_top_beyond_its_mean_slope_meV": [18, 0, -1], "charge_+1": {"change_in_formation_energy_meV": [15, 0, -1], "the_same_at_the_conduction_band_meV": [79, 0, -86], "mean_distance_from_F_to_its_4_nearest_Be_Å": [1.817, 1.822, 1.828]}, "charge_-1": {"direction": ["[1 0 0]", null, "[1 1 0]"], "change_in_formation_energy_meV": [14, 0, -56], "mean_distance_from_F_to_its_1_nearest_Be_Å": [1.482, 1.483, 1.491]}, "(+1/-1)_above_the_valence_band_eV": [7.825, 7.826, 7.798]}}, "run_times": ["HSE06 relaxation and search for lower states of the perfect supercell, in the DFT code (224 atoms): 24 s on one H200.", "HSE06 relaxation and search for lower states, in the DFT code, 2 runs (224 atoms): 21 to 24 s each on one H200.", "HSE06 relaxations and searches for lower states under strain of the perfect supercell, in the DFT code, 4 runs (224 atoms): 33 to 66 s each on one H200.", "HSE06 relaxations and searches for lower states under strain, in the DFT code, 2 runs (224 atoms): 125 to 169 s each on one H200.", "DD-r²SCAN relaxation and search for lower states of the perfect supercell, in the DFT code (224 atoms): 37 s on one H200.", "DD-r²SCAN relaxation and search for lower states, in the DFT code, 2 runs (224 atoms): 31 to 34 s each on one H200.", "r²SCAN relaxation and search for lower states of the perfect supercell, in the DFT code (224 atoms): 176 s on 8 vCPUs (AMD EPYC).", "r²SCAN relaxation and search for lower states, in the DFT code, 2 runs (224 atoms): 97 to 151 s each on 8 vCPUs (AMD EPYC)."]}